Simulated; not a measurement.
{"formula": "Pd13Sb2", "space_group": "P-1", "property": "plasma frequency and Fermi velocity", "method": {"name": "r²SCAN", "program": "The DFT code and BoltzTraP2 26.3.1", "known_error": "In our tests on 28 metals, its plasma frequencies missed the measured ones by 13% in the median and were mostly too high, most of all in the magnets Fe and FeSn, at 1.7 and 2.6 times the measured."}, "notes": ["BoltzTraP2 interpolated the bands from 10922 irreducible k-points. The sums over the Fermi surface are at 300 K, without spin–orbit coupling. The plasma frequency is Drude's, unscreened. All electrons are taken to have one mean free path λ, which isn't calculated. Correlations that make electrons heavier are left out."], "structure": {"cell": {"a": 4.819, "b": 6.225, "c": 8.418, "alpha": 102.27, "beta": 105.57, "gamma": 97.68}, "sites": [["Pd", "1a", 0, 0, 0], ["Pd", "2i", 0.0018, 0.0033, 0.3324], ["Pd", "2i", 0.1986, 0.3965, 0.6003], ["Pd", "2i", 0.2012, 0.3989, 0.9336], ["Pd", "2i", 0.4026, 0.8009, 0.8666], ["Pd", "2i", 0.3993, 0.799, 0.2007], ["Pd", "2i", 0.3997, 0.8007, 0.5334], ["Sb", "2i", 0.1958, 0.4001, 0.2638]], "relaxed_in": "r²SCAN", "starting_structure": "a guess, made by putting other elements into another crystal's structure, and relaxing or resizing it with learned potentials"}, "values": {"plasma_frequency_eV": 3.68, "rms_fermi_velocity_1e5_m_per_s": 3.85, "resistivity_times_mean_free_path_1e-16_ohm_m2": 15.2, "lowest_plasma_frequency_eV": 3.16, "highest_plasma_frequency_eV": 4.09, "resistivity_times_mean_free_path_along_best_axis_1e-16_ohm_m2": 12.6, "resistivity_times_mean_free_path_along_worst_axis_1e-16_ohm_m2": 20.3}, "ground_state": {"method": "r²SCAN", "program": "dft", "energy_above_hull_meV_per_atom": 0, "magnetic_order": "none"}, "notes_on_the_results": {"notes": ["The plasma frequency is 4.09 eV at 7° from c, 3.74 at 25° from [1−10] and 3.16 at 16° from [110], with a root mean square of 3.68. On their own k-mesh, these sums have 0.54 states per eV and atom at the Fermi level.", "The resistivity times λ is 12.6 × 10⁻¹⁶ Ω m² at 7° from c, 14.5 at 20° from a and 20.3 at 18° from the normal to the ac plane, with a harmonic mean of 15.2."]}, "run_times": {"this_property": ["r²SCAN single point with band energies, 32 runs (15 atoms, 216 k-points): from 26 s (bands at 176 k-points) to 78 s (bands at 642 k-points) on 16 vCPUs, summing to 26 min.", "BoltzTraP2, band interpolation and Boltzmann transport, 3 runs (15 atoms, 11 bands): from 6 s (176 irreducible k-points) to 12 s (1,426 irreducible k-points) on 4 vCPUs (AMD EPYC), summing to 24 s.", "BoltzTraP2, band interpolation and Boltzmann transport, 2 runs (15 atoms, 11 bands): 32 s (3,848 irreducible k-points) and 4.7 min (10,922 irreducible k-points) on 32 vCPUs.", "Together these used 9.6 vCPU-hours."]}}